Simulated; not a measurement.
{"series": "Adsorption of AcOH on bare oxides", "what_changes": "the oxide", "about": "These values are gathered from the members' own records, and the series may have further members that aren't given here. A pair of members is compared in the methods that have both. The methods disagree on it if two put it in opposite orders, each by more than any stated margin, and it's otherwise too close to tell if one is within that margin. Signs are counted likewise. A percentage is null where the mean size is within the margin. Agreement between methods doesn't show that they're right.", "quantities": [{"quantity": "adsorption energy, in eV", "methods_and_checks": ["Plane-wave PAW DFT, with one adsorbate in a periodic slab's cell. A learned potential proposed the poses, r²SCAN+rVV10 relaxed the best, and the other functionals took its lowest structure, which they relaxed again on metals and left as it was elsewhere, so another form may be lower in them. Each value is for the lowest structure found in which the adsorbate stays whole, counted from the clean slab and the free adsorbate, and is negative for binding. A member that reacted in every start, or in effect in its lowest structure, is missing. Reactions weren't searched for and no barrier was calculated, so a member with no remark on a lower product may be only metastable too. Members can also differ in their cell, as each one's coverage shows, and unlike surfaces in their slab's thickness and in how fully they're ended."], "members": [{"member": "bare MgO(100)", "note": "0.7 per nm²; O bonded to the surface's Mg at 2.17 Å; the search also met a lower product of a reaction, at -1.63 eV in r²SCAN+rVV10", "r²SCAN+rVV10": -0.62, "rev-vdW-DF2": -0.49, "RPBE-D3": -0.52, "HSE06-D3": -0.66, "ωB97M-V": -0.61}, {"member": "bare α-Al₂O₃(0001)", "note": "0.7 per nm²; O bonded to the surface's Al at 1.87 Å; the search also met a lower product of a reaction, at -2.42 eV in r²SCAN+rVV10", "r²SCAN+rVV10": -1.71, "rev-vdW-DF2": -1.51, "RPBE-D3": -1.43, "HSE06-D3": -1.73, "ωB97M-V": -1.69}, {"member": "bare α-quartz SiO₂(0001), closed by siloxane bridges", "note": "0.7 per nm²; hydrogen-bonded; its class is unchecked against measurements", "r²SCAN+rVV10": -0.37, "rev-vdW-DF2": -0.3, "RPBE-D3": -0.33, "HSE06-D3": -0.35, "ωB97M-V": -0.38}, {"member": "bare anatase TiO₂(101)", "note": "0.9 per nm²; O bonded to the surface's Ti at 2.09 Å, hydrogen-bonded", "r²SCAN+rVV10": -1.37, "rev-vdW-DF2": -1.18, "RPBE-D3": -0.98, "HSE06-D3": -1.33, "ωB97M-V": -1.32}, {"member": "bare NiO(100)", "note": "0.7 per nm²; O bonded to the surface's Ni at 2.02 Å, hydrogen-bonded; the search also met a lower product of a reaction, at -1.43 eV in r²SCAN+rVV10; its class is unchecked against measurements", "r²SCAN+rVV10": -1.29, "rev-vdW-DF2": -1.07, "RPBE-D3": -0.98, "HSE06-D3": -1.17}, {"member": "bare Cu₂O(111)", "note": "0.8 per nm²; O bonded to the surface's Cu at 1.85 Å, hydrogen-bonded; counted from another form of the clean slab, 0.11 eV below its first in r²SCAN+rVV10", "r²SCAN+rVV10": -1.6, "rev-vdW-DF2": -1.43, "RPBE-D3": -1.35, "HSE06-D3": -1.68, "ωB97M-V": -1.71}, {"member": "bare wurtzite ZnO(10-10)", "note": "0.7 per nm²; O bonded to the surface's Zn at 1.90 Å, hydrogen-bonded; the search also met a lower product of a reaction, at -2.39 eV in r²SCAN+rVV10", "r²SCAN+rVV10": -0.93, "rev-vdW-DF2": -0.67, "RPBE-D3": -0.6, "HSE06-D3": -0.9, "ωB97M-V": -0.97}, {"member": "bare β-Ga₂O₃(010)", "note": "0.7 per nm²; O bonded to the surface's Ga at 1.86 Å, hydrogen-bonded, with 2 Ga–O bonds of the slab opened; counted from a metastable form of the clean slab; the search also met a lower product of a reaction, at -3.43 eV in r²SCAN+rVV10", "r²SCAN+rVV10": -2.15, "rev-vdW-DF2": -1.83, "RPBE-D3": -1.49, "HSE06-D3": -2.14, "ωB97M-V": -2.18}, {"member": "bare bixbyite Y₂O₃(111)", "note": "0.5 per nm²; O bonded to the surface's Y at 2.27 Å; the search also met a lower product of a reaction, at -3.46 eV in r²SCAN+rVV10", "r²SCAN+rVV10": -1.61, "rev-vdW-DF2": -1.37, "RPBE-D3": -1.05, "HSE06-D3": -1.64, "ωB97M-V": -1.65}, {"member": "bare monoclinic ZrO₂(-111)", "note": "0.8 per nm²; O bonded to the surface's Zr at 2.09 Å; the search also met a lower product of a reaction, at -2.80 eV in r²SCAN+rVV10", "r²SCAN+rVV10": -1.61, "rev-vdW-DF2": -1.3, "RPBE-D3": -0.91, "HSE06-D3": -1.69, "ωB97M-V": -1.69}, {"member": "bare α-MoO₃(010)", "note": "0.8 per nm²; hydrogen-bonded", "r²SCAN+rVV10": -0.56, "rev-vdW-DF2": -0.41, "RPBE-D3": -0.35, "HSE06-D3": -0.44, "ωB97M-V": -0.52}, {"member": "bare bixbyite In₂O₃(111)", "note": "0.6 per nm²; O bonded to the surface's In at 2.10 Å, hydrogen-bonded; the search also met a lower product of a reaction, at -2.74 eV in r²SCAN+rVV10", "r²SCAN+rVV10": -1.12, "rev-vdW-DF2": -0.78, "RPBE-D3": -0.49, "HSE06-D3": -1.1, "ωB97M-V": -1.18}, {"member": "bare rutile SnO₂(110)", "note": "0.8 per nm²; O bonded to the surface's Sn at 2.04 Å, hydrogen-bonded; the search also met a lower product of a reaction, at -3.18 eV in r²SCAN+rVV10", "r²SCAN+rVV10": -1.41, "rev-vdW-DF2": -1.07, "RPBE-D3": -0.7, "HSE06-D3": -1.28, "ωB97M-V": -1.45}, {"member": "bare hexagonal La₂O₃(0001)", "note": "0.8 per nm²; O bonded to the surface's La at 2.43 Å; the search also met a lower product of a reaction, at -1.89 eV in r²SCAN+rVV10", "r²SCAN+rVV10": -1.06, "rev-vdW-DF2": -0.79, "RPBE-D3": -0.4, "HSE06-D3": -1.15, "ωB97M-V": -1.08}, {"member": "bare monoclinic HfO₂(-111)", "note": "0.8 per nm²; O bonded to the surface's Hf at 2.10 Å; the search also met a lower product of a reaction, at -2.98 eV in r²SCAN+rVV10", "r²SCAN+rVV10": -1.73, "rev-vdW-DF2": -1.38, "RPBE-D3": -0.91, "HSE06-D3": -1.66, "ωB97M-V": -1.8}, {"member": "bare monoclinic WO₃(001)", "note": "0.9 per nm²; O bonded to the surface's W at 2.20 Å, hydrogen-bonded", "r²SCAN+rVV10": -1.47, "rev-vdW-DF2": -1.25, "RPBE-D3": -0.89, "HSE06-D3": -1.24, "ωB97M-V": -1.4}], "agreement": {"margin": 0.05, "all methods": {"on_each_member's_sign": {"agree": 16, "disagree": 0}, "on_each_pair's_order": {"agree": 90, "disagree": 14, "too_close_to_tell": 16}}, "rev-vdW-DF2 against r²SCAN+rVV10": {"on_each_member's_sign": {"agree": 16, "disagree": 0}, "on_each_pair's_order": {"agree": 110, "disagree": 0, "too_close_to_tell": 10}, "mean_difference": 0.236, "mean_absolute_difference_as_percent_of_the_mean_size": 18.3, "mean_absolute_difference_in_changes_between_members_as_percent_of_their_mean_size": 17.5}, "RPBE-D3 against r²SCAN+rVV10": {"on_each_member's_sign": {"agree": 16, "disagree": 0}, "on_each_pair's_order": {"agree": 96, "disagree": 12, "too_close_to_tell": 12}, "mean_difference": 0.452, "mean_absolute_difference_as_percent_of_the_mean_size": 35.1, "mean_absolute_difference_in_changes_between_members_as_percent_of_their_mean_size": 50.7}, "HSE06-D3 against r²SCAN+rVV10": {"on_each_member's_sign": {"agree": 16, "disagree": 0}, "on_each_pair's_order": {"agree": 106, "disagree": 1, "too_close_to_tell": 13}, "mean_difference": 0.0281, "mean_absolute_difference_as_percent_of_the_mean_size": 5.5, "mean_absolute_difference_in_changes_between_members_as_percent_of_their_mean_size": 18.3}, "ωB97M-V against r²SCAN+rVV10": {"on_each_member's_sign": {"agree": 15, "disagree": 0}, "on_each_pair's_order": {"agree": 96, "disagree": 0, "too_close_to_tell": 9}, "mean_difference": -0.0207, "mean_absolute_difference_as_percent_of_the_mean_size": 3.6, "mean_absolute_difference_in_changes_between_members_as_percent_of_their_mean_size": 10.3}}}]}